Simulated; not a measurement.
{"formula": "Ra2HgSb2", "space_group": "Ibam", "property": "Bader charges", "method": {"name": "r²SCAN+rVV10, with Bader's analysis of the density", "program": "our DFT code", "known_error": "In our tests on over 100 crystals, our DFT code's and VASP's mean charges of an element differed by 0.01 e in the median, and by about 0.3 e at most, in perchlorates, where our DFT code's match a calculation with all the electrons."}, "notes": ["A Bader charge is not an oxidation state: in a salt it's usually smaller, and in an alloy it also counts how the atoms share the space.", "Our own script averages the atoms' charges, and gives any maximum of the density on a bond between two like atoms of a non-metal or metalloid to those atoms.", "The values leave out spin–orbit coupling.", "The remaining notes are on the crystal's structure and ground state.", "Nearly all the compounds of Ra from which the hull is built are copies of like elements' compounds, so a missing competing phase is likelier than usual.", "The ground state's two gaps alone don't show whether spin–orbit coupling has inverted the bands.", "With spin–orbit coupling a gap in r²SCAN+rVV10 is usually too narrow, unless the bands are inverted, so it needn't be nearer the real one than the gap without."], "caution": "The crystal's structure or ground state is in some doubt; see the notes after the results.", "structure": {"cell": {"a": 7.471, "b": 14.706, "c": 7.326}, "sites": [["Ra", "8j", 0.2042, 0.3635, 0], ["Hg", "4a", 0, 0, 0.25], ["Sb", "8j", 0.2137, 0.1144, 0]], "relaxed_in": "r²SCAN+rVV10", "starting_structure": "a guess, made by putting other elements into another crystal's structure, with its cell estimated from like compounds, by learned potentials and a fit to DFT's volumes"}, "values": {"mean_charges_e": {"Ra": 1.35, "Hg": -0.32, "Sb": -1.19}, "mean_basin_volumes_Å3": {"Ra": 35.9, "Hg": 26.2, "Sb": 51.6}}, "ground_state": {"method": "r²SCAN+rVV10", "program": "our DFT code", "energy_above_hull_meV_per_atom": 0, "magnetic_order": "none"}, "notes_on_the_results": {"notes": ["The remaining notes are on the crystal's structure and ground state.", "In r²SCAN+rVV10, a gap as narrow as this crystal's is often half the real one, or less."]}, "run_times": {"this_property": ["Our DFT code, r²SCAN+rVV10 single point with Bader charges (10 atoms, 96 k-points): 94 s on 4 vCPUs (Intel Xeon)."]}}